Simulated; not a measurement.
{"series": "Ordered monolayers: R = 12,12,12-trifluorododecyl; bare wurtzite ZnO(10-10); 3.98 molecules per nm²", "what_changes": "the head", "about": "These values are gathered from the members' own records, and the series may have further members that aren't given here. A pair of members is compared in the methods that have both. The methods disagree on it if two put it in opposite orders, each by more than any stated margin, and it's otherwise too close to tell if one is within that margin. Signs are counted likewise. A percentage is null where the mean size is within the margin. Agreement between methods doesn't show that they're right.", "quantities": [{"quantity": "the energy of the equation, per molecule, in eV", "methods_and_checks": ["Plane-wave PAW DFT in VASP 6.6.1, at 0 K with no vibrations. rev-vdW-DF2 relaxed the structures, and r²SCAN+rVV10, optB88-vdW and BEEF-vdW are single points on those. These calculations missed our marks against measured monolayers, as their changes of work function are off by 69 to 87%, mostly too negative, and their energies are unchecked. A second, harder search of 55 random layers found a packing over 0.1 eV lower for 3 of them, by up to 0.3 eV (16%). It moved their changes of work function, which depend strongly on the packing, by about 0.14 eV (12%) on average, and by up to 1.6 eV."], "members": [{"member": "R–COOH → RCOO* + H*", "rev-vdW-DF2": -2.99, "r²SCAN+rVV10": -3.24, "optB88-vdW": -3.55, "BEEF-vdW": -2.67}, {"member": "R–PO(OH)₂ → RPO₃H* + H*", "note": "Protons moved as it relaxed. In each cell the molecules have given 3 to the face, where by the equation they give 2. The values are of the relaxed structure.", "rev-vdW-DF2": -3.81, "r²SCAN+rVV10": -4.11, "optB88-vdW": -4.39, "BEEF-vdW": -3.31}, {"member": "R–SH → RS* + H*", "rev-vdW-DF2": -2.78, "r²SCAN+rVV10": -2.99, "optB88-vdW": -3.28, "BEEF-vdW": -2.39}], "agreement": {"margin": 0.1, "all methods": {"on_each_member's_sign": {"agree": 3, "disagree": 0}, "on_each_pair's_order": {"agree": 3, "disagree": 0}}, "r²SCAN+rVV10 against rev-vdW-DF2": {"on_each_member's_sign": {"agree": 3, "disagree": 0}, "on_each_pair's_order": {"agree": 3, "disagree": 0}, "mean_difference": -0.253, "mean_absolute_difference_as_percent_of_the_mean_size": 7.9, "mean_absolute_difference_in_changes_between_members_as_percent_of_their_mean_size": 8.7}, "optB88-vdW against rev-vdW-DF2": {"on_each_member's_sign": {"agree": 3, "disagree": 0}, "on_each_pair's_order": {"agree": 3, "disagree": 0}, "mean_difference": -0.547, "mean_absolute_difference_as_percent_of_the_mean_size": 17.1, "mean_absolute_difference_in_changes_between_members_as_percent_of_their_mean_size": 7.8}, "BEEF-vdW against rev-vdW-DF2": {"on_each_member's_sign": {"agree": 3, "disagree": 0}, "on_each_pair's_order": {"agree": 3, "disagree": 0}, "mean_difference": 0.403, "mean_absolute_difference_as_percent_of_the_mean_size": 12.6, "mean_absolute_difference_in_changes_between_members_as_percent_of_their_mean_size": 17.5}}}, {"quantity": "the change of work function, in eV", "methods_and_checks": ["Plane-wave PAW DFT in VASP 6.6.1, at 0 K with no vibrations. rev-vdW-DF2 relaxed the structures, and r²SCAN+rVV10, optB88-vdW and BEEF-vdW are single points on those. These calculations missed our marks against measured monolayers, as their changes of work function are off by 69 to 87%, mostly too negative, and their energies are unchecked. A second, harder search of 55 random layers found a packing over 0.1 eV lower for 3 of them, by up to 0.3 eV (16%). It moved their changes of work function, which depend strongly on the packing, by about 0.14 eV (12%) on average, and by up to 1.6 eV."], "members": [{"member": "R–COOH → RCOO* + H*", "rev-vdW-DF2": 0.63, "r²SCAN+rVV10": 0.7, "optB88-vdW": 0.64, "BEEF-vdW": 0.76}, {"member": "R–PO(OH)₂ → RPO₃H* + H*", "note": "Protons moved as it relaxed. In each cell the molecules have given 3 to the face, where by the equation they give 2. The values are of the relaxed structure.", "rev-vdW-DF2": 0.72, "r²SCAN+rVV10": 0.84, "optB88-vdW": 0.73, "BEEF-vdW": 0.89}, {"member": "R–SH → RS* + H*", "rev-vdW-DF2": 0.75, "r²SCAN+rVV10": 0.86, "optB88-vdW": 0.77, "BEEF-vdW": 0.89}], "agreement": {"margin": 0.3, "all methods": {"on_each_member's_sign": {"agree": 3, "disagree": 0}, "on_each_pair's_order": {"agree": 0, "disagree": 0, "too_close_to_tell": 3}}, "r²SCAN+rVV10 against rev-vdW-DF2": {"on_each_member's_sign": {"agree": 3, "disagree": 0}, "on_each_pair's_order": {"agree": 0, "disagree": 0, "too_close_to_tell": 3}, "mean_difference": 0.1, "mean_absolute_difference_as_percent_of_the_mean_size": 14.3, "mean_absolute_difference_in_changes_between_members_as_percent_of_their_mean_size": null}, "optB88-vdW against rev-vdW-DF2": {"on_each_member's_sign": {"agree": 3, "disagree": 0}, "on_each_pair's_order": {"agree": 0, "disagree": 0, "too_close_to_tell": 3}, "mean_difference": 0.0133, "mean_absolute_difference_as_percent_of_the_mean_size": 1.9, "mean_absolute_difference_in_changes_between_members_as_percent_of_their_mean_size": null}, "BEEF-vdW against rev-vdW-DF2": {"on_each_member's_sign": {"agree": 3, "disagree": 0}, "on_each_pair's_order": {"agree": 0, "disagree": 0, "too_close_to_tell": 3}, "mean_difference": 0.147, "mean_absolute_difference_as_percent_of_the_mean_size": 21.0, "mean_absolute_difference_in_changes_between_members_as_percent_of_their_mean_size": null}}}]}